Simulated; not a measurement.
{"material": "P6₃/mmc MoTe₂(0001) on Cmcm InBr(111)", "family": "junctions of semiconductors and insulators", "design": {"substrate": "InBr", "film": "MoTe2", "fit": 1}, "method": "One abrupt interface between two stoichiometric slabs in vacuum, at 0 K, with the film strained to the substrate. Indices are on the axes of each space group's standard setting. Each crystal was relaxed beforehand in r²SCAN+rVV10 in VASP. The learned potential PET-MAD ranked its faces and endings, and with D3 chose the arrangement, and but for magnetic metals and some other magnets set the film's thinning and inner displacements and each slab's far face, which DFT holds as they are. r²SCAN+rVV10 in our DFT code (PAW, 480 eV, dipole correction) relaxed up to 6 Å on each side of the interface, and the same atoms of each slab alone, for up to three pairs of endings. The values are those of the pair with the highest work of separation less the cost of its two cuts, which is the potential's less what the bare slabs gain in DFT. Band edges are those of the unstrained bulk crystals in HSE06, plus any spin–orbit shift from r²SCAN in VASP, lined up by the atoms' potentials in each slab's middle, and followed to the interface along any field there.", "check_against_measurements": {"summary": "The valence offsets were compared with published measurements on 103 pairs, whatever face was measured, and the conduction offsets on 40, many of them derived from measured gaps. They were 0.91 and 0.93 eV off (root mean square). Half of the valence offsets were within 0.38 eV, but 19 missed by over 1 eV, and the worst by 3.9 eV. Sorted afterwards, those with a face that is said to be made neutral by a partly filled plane, or with a warning of a field, did no better than predicting no change, and those with a gap of over 6 eV were about 1.2 eV off. The work and the dipole are unchecked. About a fifth of the library was added after this comparison: most of its magnets, ordered alloys and semimetals, every crystal of over 24 atoms, and those with Pr, Nd or a noble gas.", "properties": {"valence offset": {"bar": "missed, with a mean error in a change of 0.92 eV, against a bar of 0.35 and 1.76 for predicting no change", "least_change_taken_as_resolved": "0.95 eV"}, "conduction offset": {"bar": "missed, with a mean error in a change of 0.70 eV, against a bar of 0.35 and 1.42 for predicting no change", "least_change_taken_as_resolved": "0.95 eV"}}}, "known_limit": "Our DFT code often warns that a k-mesh, which is shifted off Γ, lacks the crystal's symmetry. For 107 bulk crystals with that warning, the HSE06 gaps were within 0.1 eV of VASP's. Its effect on the slabs is untested.", "warnings": ["Nothing tests how far the two crystals would react in time, or whether this interface could be grown. Other faces, endings or oxygen contents can give very different values."], "substrate": {"formula": "InBr", "space_group": "Cmcm", "lattice_lengths_A": [4.499, 12.216, 4.54], "face": "(111)", "cells_in_the_ending": 1, "outer_planes_before_relaxing": "InBr, InBr at 0.8 Å", "on_the_relaxed_bare_face": "each element's outermost atom lies at a depth of 0.0 Å for In and 0.2 Å for Br", "hse06_gap_eV": 1.31, "r2scan_rvv10_gap_without_spin_orbit_coupling_eV": 1.1, "spin_orbit_coupling_included": true, "bare_ionisation_energy_eV": 4.72, "bare_electron_affinity_eV": 3.41}, "film": {"formula": "MoTe2", "space_group": "P6_3/mmc", "lattice_lengths_A": [3.546, 3.546, 14.239], "face": "(0001)", "cells_in_the_ending": 1, "outer_planes_before_relaxing": "Te, Mo at 1.8 Å", "on_the_relaxed_bare_face": "each element's outermost atom lies at a depth of 0.0 Å for Te and 1.8 Å for Mo", "note": "The lattice lengths are the unstrained crystal's, and the bare levels the strained film's.", "hse06_gap_eV": 1.21, "r2scan_rvv10_gap_without_spin_orbit_coupling_eV": 0.9, "spin_orbit_coupling_included": true, "bare_ionisation_energy_eV": 5.23, "bare_electron_affinity_eV": 4.02}, "fit": "7 cells of MoTe₂(0001) on 2 of InBr(111), with [1-100] along [10-1], in 80.7 Å² and 148 atoms; the film is strained by +4.1% and +1.7% in the plane and −1.8% along its normal", "values": {"valence_offset_eV": -0.57, "conduction_offset_eV": -0.67, "work_of_separation_J_per_m2": 0.32, "shortest_distance_across_A": 3.44, "interface_dipole_eV": -0.06, "alignment": "staggered (type II), with the lower conduction edge in MoTe₂ and the higher valence edge in InBr"}, "standard_errors": {}, "definitions": {"valence_offset_eV": "The film's valence edge less the substrate's.", "conduction_offset_eV": "The film's conduction edge less the substrate's.", "work_of_separation_J_per_m2": "The energy to part the interface into two relaxed slabs, with the film still strained.", "shortest_distance_across_A": "The shortest distance between an atom of the substrate and one of the film.", "interface_dipole_eV": "How far joining raises the film's levels against the substrate's, from where a common vacuum level puts them."}, "search": ["the learned potential PET-MAD, with D3's dispersion, relaxed 32 placings, and has a work of separation of 0.30 J/m² for this one", "InBr ends, before relaxing and in one cell of its face, in InBr, InBr at 0.8 Å", "MoTe₂ ends, before relaxing and in one cell of its face, in Te, Mo at 1.8 Å"], "other_endings": [], "bonding": "shortest distance across 3.44 Å (Te–In, the film's atom first); contacts within 1.17 times their covalent radii and 0.7 Å of both atoms' shortest: none", "structure": {"cell_A": [[6.392, 0.0, 0.0], [-3.167, 12.627, 0.0], [0.0, 0.0, 64.0]], "symbols": "In Br Br In In Br Br In In Br Br In In Br Br In In Br Br In In Br Br In In Br Br In In Br Br In In Br Br In In Br Br In In Br Br In In Br Br In In Br Br In In Br Br In In Br Br In In Br Br In Te Mo Te Te Mo Te Te Mo Te Te Mo Te Te Mo Te Te Mo Te Te Mo Te Te Mo Te Te Mo Te Te Mo Te Te Mo Te Te Mo Te Te Mo Te Te Mo Te Te Mo Te Te Mo Te Te Mo Te Te Mo Te Te Mo Te Te Mo Te Te Mo Te Te Mo Te Te Mo Te Te Mo Te Te Mo Te Te Mo Te Te Mo Te Te Mo Te", "substrate_atoms": 64, "positions_from_the_learned_potential_A": [[-0.9, 5.52, 7.08], [2.43, 5.03, 7.27], [5.62, 2.62, 7.87], [2.36, 2.21, 8.01], [3.93, 0.03, 10.08], [-0.88, 5.81, 10.18], [2.3, 3.43, 10.87], [5.51, 2.88, 10.99], [0.66, 0.84, 13.25], [3.86, 0.27, 13.4], [-0.92, 4.27, 14.01], [2.27, 3.7, 14.16], [3.89, 1.65, 16.34], [0.69, 1.08, 16.49], [2.3, 5.08, 17.1], [-0.89, 4.5, 17.25], [0.72, 2.46, 19.44], [3.92, 1.89, 19.59], [-0.86, 5.89, 20.19], [2.33, 5.31, 20.34], [3.94, 3.27, 22.53], [0.75, 2.7, 22.68], [3.94, 0.38, 23.28], [-0.83, 6.12, 23.43], [0.68, 4.1, 25.75], [3.87, 3.56, 25.82], [0.68, 1.15, 26.36], [3.94, 0.63, 26.54], [3.77, 4.77, 28.83], [0.66, 4.27, 28.86], [3.91, 1.93, 29.33], [0.86, 1.31, 29.5], [-2.48, 11.83, 7.08], [0.85, 11.35, 7.27], [4.04, 8.93, 7.87], [0.78, 8.53, 8.01], [2.34, 6.34, 10.08], [-2.46, 12.12, 10.18], [0.72, 9.75, 10.87], [3.93, 9.19, 10.99], [-0.92, 7.16, 13.25], [2.27, 6.58, 13.4], [-2.5, 10.58, 14.01], [0.69, 10.01, 14.16], [2.3, 7.97, 16.34], [-0.89, 7.39, 16.49], [0.72, 11.39, 17.1], [-2.48, 10.82, 17.25], [-0.86, 8.77, 19.44], [2.33, 8.2, 19.59], [-2.45, 12.2, 20.19], [0.75, 11.63, 20.34], [2.36, 9.58, 22.53], [-0.83, 9.01, 22.68], [2.36, 6.7, 23.28], [-2.42, 12.43, 23.43], [-0.9, 10.4, 25.72], [2.3, 9.86, 25.78], [-0.92, 7.46, 26.41], [2.31, 6.96, 26.55], [2.22, 11.12, 28.79], [-1.08, 10.65, 28.8], [2.03, 8.26, 29.27], [-0.96, 7.74, 29.59], [5.12, 3.98, 56.92], [-0.2, 2.17, 55.16], [5.12, 3.98, 53.4], [-0.18, 2.17, 50.03], [5.15, 3.98, 48.26], [-0.18, 2.18, 46.5], [5.15, 3.98, 43.04], [-0.18, 2.18, 41.27], [5.15, 3.98, 39.51], [-0.15, 2.16, 36.13], [5.16, 3.98, 34.39], [-0.16, 2.18, 32.64], [-1.26, 7.58, 56.92], [-0.19, 5.78, 55.16], [-1.26, 7.59, 53.4], [-0.17, 5.78, 50.03], [-1.24, 7.59, 48.26], [-0.17, 5.79, 46.5], [-1.24, 7.59, 43.04], [-0.17, 5.78, 41.27], [-1.24, 7.59, 39.51], [-0.14, 5.77, 36.16], [-1.2, 7.57, 34.41], [-0.13, 5.77, 32.64], [1.93, 5.78, 56.92], [3.0, 3.98, 55.16], [1.93, 5.78, 53.4], [3.02, 3.98, 50.03], [1.96, 5.79, 48.26], [3.02, 3.98, 46.5], [1.95, 5.78, 43.04], [3.02, 3.98, 41.27], [1.95, 5.79, 39.51], [3.05, 3.96, 36.15], [1.98, 5.77, 34.4], [3.05, 3.98, 32.62], [-1.25, 11.19, 56.92], [-0.19, 9.39, 55.16], [-1.25, 11.19, 53.4], [-0.16, 9.39, 50.03], [-1.23, 11.2, 48.26], [-0.16, 9.39, 46.5], [-1.23, 11.2, 43.04], [-0.16, 9.39, 41.27], [-1.23, 11.2, 39.51], [-0.13, 9.39, 36.15], [-1.22, 11.18, 34.38], [-0.14, 9.37, 32.63], [1.94, 9.39, 56.92], [3.01, 7.59, 55.16], [1.94, 9.39, 53.4], [3.03, 7.59, 50.03], [1.96, 9.39, 48.26], [3.03, 7.59, 46.5], [1.96, 9.39, 43.04], [3.03, 7.59, 41.27], [1.96, 9.39, 39.51], [3.06, 7.58, 36.16], [1.99, 9.38, 34.39], [3.08, 7.56, 32.65], [1.92, 2.17, 56.92], [2.99, 0.37, 55.16], [1.92, 2.18, 53.4], [3.02, 0.37, 50.03], [1.95, 2.18, 48.26], [3.02, 0.37, 46.5], [1.95, 2.18, 43.04], [3.01, 0.37, 41.27], [1.95, 2.18, 39.51], [3.03, 0.36, 36.14], [1.98, 2.17, 34.38], [3.02, 0.35, 32.61], [5.11, 0.37, 56.92], [3.01, 11.19, 55.16], [5.12, 0.37, 53.4], [3.04, 11.19, 50.03], [5.14, 0.38, 48.26], [3.04, 11.2, 46.5], [5.14, 0.37, 43.04], [3.04, 11.2, 41.27], [5.14, 0.37, 39.51], [3.06, 11.19, 36.14], [5.15, 0.35, 34.37], [3.06, 11.17, 32.6]], "relaxed_positions_A": [[-0.9, 5.52, 7.08], [2.43, 5.03, 7.27], [5.62, 2.62, 7.87], [2.36, 2.21, 8.01], [3.93, 0.03, 10.08], [-0.88, 5.81, 10.18], [2.3, 3.43, 10.87], [5.51, 2.88, 10.99], [0.66, 0.84, 13.25], [3.86, 0.27, 13.4], [-0.92, 4.27, 14.01], [2.27, 3.7, 14.16], [3.89, 1.65, 16.34], [0.69, 1.08, 16.49], [2.3, 5.08, 17.1], [-0.89, 4.5, 17.25], [0.72, 2.46, 19.44], [3.92, 1.89, 19.59], [-0.86, 5.89, 20.19], [2.33, 5.31, 20.34], [3.94, 3.27, 22.53], [0.75, 2.7, 22.68], [3.94, 0.38, 23.28], [-0.83, 6.12, 23.43], [0.69, 4.12, 25.73], [3.88, 3.54, 25.84], [0.69, 1.16, 26.39], [3.95, 0.63, 26.51], [3.75, 4.79, 28.78], [0.71, 4.26, 28.87], [3.93, 1.96, 29.32], [0.87, 1.29, 29.47], [-2.48, 11.83, 7.08], [0.85, 11.35, 7.27], [4.04, 8.93, 7.87], [0.78, 8.53, 8.01], [2.34, 6.34, 10.08], [-2.46, 12.12, 10.18], [0.72, 9.75, 10.87], [3.93, 9.19, 10.99], [-0.92, 7.16, 13.25], [2.27, 6.58, 13.4], [-2.5, 10.58, 14.01], [0.69, 10.01, 14.16], [2.3, 7.97, 16.34], [-0.89, 7.39, 16.49], [0.72, 11.39, 17.1], [-2.48, 10.82, 17.25], [-0.86, 8.77, 19.44], [2.33, 8.2, 19.59], [-2.45, 12.2, 20.19], [0.75, 11.63, 20.34], [2.36, 9.58, 22.53], [-0.83, 9.01, 22.68], [2.36, 6.7, 23.28], [-2.42, 12.43, 23.43], [-0.89, 10.41, 25.69], [2.33, 9.85, 25.79], [-0.89, 7.48, 26.46], [2.32, 6.95, 26.52], [2.17, 11.14, 28.74], [-1.07, 10.67, 28.82], [2.03, 8.3, 29.26], [-0.99, 7.76, 29.55], [5.13, 3.95, 56.94], [-0.19, 2.15, 55.18], [5.13, 3.96, 53.42], [-0.17, 2.15, 50.05], [5.16, 3.96, 48.28], [-0.17, 2.16, 46.52], [5.15, 3.96, 43.06], [-0.17, 2.15, 41.29], [5.16, 3.96, 39.53], [-0.15, 2.14, 36.11], [5.16, 3.98, 34.38], [-0.16, 2.18, 32.63], [-1.25, 7.56, 56.94], [-0.18, 5.76, 55.18], [-1.25, 7.56, 53.42], [-0.16, 5.76, 50.05], [-1.23, 7.57, 48.28], [-0.16, 5.76, 46.52], [-1.23, 7.56, 43.06], [-0.16, 5.76, 41.29], [-1.23, 7.57, 39.53], [-0.14, 5.75, 36.16], [-1.19, 7.56, 34.4], [-0.13, 5.77, 32.63], [1.94, 5.76, 56.94], [3.01, 3.96, 55.18], [1.94, 5.76, 53.42], [3.03, 3.96, 50.05], [1.96, 5.76, 48.28], [3.03, 3.96, 46.52], [1.96, 5.76, 43.06], [3.03, 3.96, 41.29], [1.96, 5.76, 39.53], [3.05, 3.94, 36.14], [1.98, 5.75, 34.4], [3.05, 3.98, 32.61], [-1.24, 11.17, 56.94], [-0.18, 9.37, 55.18], [-1.24, 11.17, 53.42], [-0.15, 9.37, 50.05], [-1.22, 11.18, 48.28], [-0.15, 9.37, 46.52], [-1.22, 11.17, 43.06], [-0.15, 9.37, 41.29], [-1.22, 11.17, 39.53], [-0.12, 9.38, 36.13], [-1.21, 11.17, 34.37], [-0.12, 9.35, 32.63], [1.95, 9.37, 56.94], [3.02, 7.56, 55.18], [1.95, 9.37, 53.42], [3.04, 7.56, 50.05], [1.97, 9.37, 48.28], [3.04, 7.57, 46.52], [1.97, 9.37, 43.06], [3.04, 7.56, 41.29], [1.97, 9.37, 39.53], [3.07, 7.57, 36.14], [2.0, 9.37, 34.37], [3.09, 7.54, 32.65], [1.93, 2.15, 56.94], [3.0, 0.35, 55.18], [1.93, 2.15, 53.42], [3.02, 0.35, 50.05], [1.96, 2.16, 48.28], [3.02, 0.35, 46.52], [1.95, 2.15, 43.06], [3.02, 0.35, 41.29], [1.96, 2.16, 39.53], [3.04, 0.35, 36.11], [1.98, 2.15, 34.35], [3.03, 0.33, 32.6], [5.12, 0.35, 56.94], [3.02, 11.17, 55.18], [5.13, 0.35, 53.42], [3.05, 11.17, 50.05], [5.15, 0.35, 48.28], [3.05, 11.17, 46.52], [5.15, 0.35, 43.06], [3.05, 11.17, 41.29], [5.15, 0.35, 39.53], [3.07, 11.18, 36.12], [5.16, 0.34, 34.35], [3.07, 11.16, 32.59]], "largest_force_eV_per_A": 0.027}, "run_times": ["structure search with the learned potential PET-MAD and D3 (148 atoms): 165 s on 16 vCPUs (Intel Xeon).", "r²SCAN+rVV10 potentials and edges of a bulk crystal in our DFT code, 2 runs (4 to 6 atoms): 4 to 7 s each on 16 vCPUs (AMD EPYC).", "HSE06 band edges of a bulk crystal in our DFT code, 2 runs (4 to 6 atoms): 8 to 31 s each on 16 vCPUs (AMD EPYC, Intel Xeon).", "r²SCAN+rVV10 relaxation of a slab in our DFT code, 3 runs (64 to 148 atoms): 45 to 746 s each on 16 vCPUs (AMD EPYC, Intel Xeon).", "r²SCAN+rVV10 single point of a slab in our DFT code, 3 runs (64 to 148 atoms): 30 to 316 s each on 16 vCPUs (AMD EPYC)."]}